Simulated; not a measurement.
{"formula": "Y9Mg5Pt4", "space_group": "P4/mmm", "property": "plasma frequency and Fermi velocity", "method": {"name": "r²SCAN", "program": "The DFT code and BoltzTraP2 26.3.1", "known_error": "In our tests on 28 metals, its plasma frequencies missed the measured ones by 13% in the median and were mostly too high, most of all in the magnets Fe and FeSn, at 1.7 and 2.6 times the measured."}, "notes": ["BoltzTraP2 interpolated the bands from 828 irreducible k-points. The sums over the Fermi surface are at 300 K, without spin–orbit coupling. The plasma frequency is Drude's, unscreened. All electrons are taken to have one mean free path λ, which isn't calculated. Correlations that make electrons heavier are left out."], "values": {"plasma_frequency_eV": 2.65, "rms_fermi_velocity_1e5_m_per_s": 2.95, "resistivity_times_mean_free_path_1e-16_ohm_m2": 23.0, "lowest_plasma_frequency_eV": 2.27, "highest_plasma_frequency_eV": 3.26, "resistivity_times_mean_free_path_along_best_axis_1e-16_ohm_m2": 16.0, "resistivity_times_mean_free_path_along_worst_axis_1e-16_ohm_m2": 29.4}, "structure": {"cell": {"a": 11.009, "c": 3.77}, "sites": [["Y", "1a", 0, 0, 0], ["Y", "4k", 0.3274, 0.3274, 0.5], ["Y", "4m", 0.2782, 0, 0.5], ["Mg", "1c", 0.5, 0.5, 0], ["Mg", "4n", 0.1441, 0.5, 0], ["Pt", "4j", 0.1926, 0.1926, 0]], "relaxed_in": "r²SCAN", "starting_structure": "a guess, made by putting other elements into another crystal's structure, and relaxing or resizing it with learned potentials"}, "ground_state": {"method": "r²SCAN", "program": "dft", "energy_above_hull_meV_per_atom": 4, "magnetic_order": "none"}, "notes_on_the_results": {"notes": ["The plasma frequency is 2.27 eV in the ab plane and 3.26 along c, with a root mean square of 2.65. On their own k-mesh, these sums have 0.78 states per eV and atom at the Fermi level.", "The resistivity times λ is 29.4 × 10⁻¹⁶ Ω m² in the ab plane and 16.0 along c, with a harmonic mean of 23.0."]}, "run_times": {"this_property": ["r²SCAN single point with band energies, 9 runs (18 atoms, 108 k-points): from 7 s (bands at 30 k-points) to 64 s (bands at 828 k-points) on 16 vCPUs (AMD EPYC), summing to 5.1 min.", "BoltzTraP2, band interpolation and Boltzmann transport, 5 runs (18 atoms, 13 bands): from 3 s (30 irreducible k-points) to 7 s (828 irreducible k-points) on 4 vCPUs (AMD EPYC), summing to 21 s.", "Together these used 83 vCPU-minutes."]}}